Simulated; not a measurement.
{"material": "P4₂/mnm GeO₂(110) on F-43m ScPdSb(110)", "family": "junctions of semiconductors and insulators", "design": {"substrate": "ScPdSb", "film": "GeO2", "fit": 1}, "method": "One abrupt interface between two stoichiometric slabs in vacuum, at 0 K, with the film strained to the substrate. Indices are on the axes of each space group's standard setting. Each crystal was relaxed beforehand in r²SCAN+rVV10 in VASP. The learned potential PET-MAD ranked its faces and endings, and with D3 chose the arrangement, and but for magnetic metals and some other magnets set the film's thinning and inner displacements and each slab's far face, which DFT holds as they are. r²SCAN+rVV10 in our DFT code (PAW, 480 eV, dipole correction) relaxed up to 6 Å on each side of the interface, and the same atoms of each slab alone, for up to three pairs of endings. The values are those of the pair with the highest work of separation less the cost of its two cuts, which is the potential's less what the bare slabs gain in DFT. Band edges are those of the unstrained bulk crystals in HSE06, plus any spin–orbit shift from r²SCAN in VASP, lined up by the atoms' potentials in each slab's middle, and followed to the interface along any field there.", "check_against_measurements": {"summary": "The valence offsets were compared with published measurements on 103 pairs, whatever face was measured, and the conduction offsets on 40, many of them derived from measured gaps. They were 0.91 and 0.93 eV off (root mean square). Half of the valence offsets were within 0.38 eV, but 19 missed by over 1 eV, and the worst by 3.9 eV. Sorted afterwards, those with a face that is said to be made neutral by a partly filled plane, or with a warning of a field, did no better than predicting no change, and those with a gap of over 6 eV were about 1.2 eV off. The work and the dipole are unchecked. About a fifth of the library was added after this comparison: most of its magnets, ordered alloys and semimetals, every crystal of over 24 atoms, and those with Pr, Nd or a noble gas.", "properties": {"valence offset": {"bar": "missed, with a mean error in a change of 0.92 eV, against a bar of 0.35 and 1.76 for predicting no change", "least_change_taken_as_resolved": "0.95 eV"}, "conduction offset": {"bar": "missed, with a mean error in a change of 0.70 eV, against a bar of 0.35 and 1.42 for predicting no change", "least_change_taken_as_resolved": "0.95 eV"}}}, "known_limit": "Our DFT code often warns that a k-mesh, which is shifted off Γ, lacks the crystal's symmetry. For 107 bulk crystals with that warning, the HSE06 gaps were within 0.1 eV of VASP's. Its effect on the slabs is untested.", "warnings": ["Nothing tests how far the two crystals would react in time, or whether this interface could be grown. Other faces, endings or oxygen contents can give very different values."], "caution": "Some of these results are doubtful; see the notes after them.", "substrate": {"formula": "ScPdSb", "space_group": "F-43m", "lattice_lengths_A": [6.328, 6.328, 6.328], "face": "(110)", "cells_in_the_ending": 1, "outer_planes_before_relaxing": "ScPdSb, ScPdSb at 2.2 Å", "on_the_relaxed_bare_face": "each element's outermost atom lies at a depth of 0.0 Å for Sb, 0.3 Å for Sc and 0.3 Å for Pd", "hse06_gap_eV": 0.4, "r2scan_rvv10_gap_without_spin_orbit_coupling_eV": 0.33, "spin_orbit_coupling_included": true, "bare_ionisation_energy_eV": 3.99, "bare_electron_affinity_eV": 3.59}, "film": {"formula": "GeO2", "space_group": "P4_2/mnm", "lattice_lengths_A": [4.4, 4.4, 2.875], "face": "(110)", "cells_in_the_ending": 1, "outer_planes_before_relaxing": "O, Ge₂O₂ at 1.2 Å, O at 2.4 Å", "on_the_relaxed_bare_face": "each element's outermost atom lies at a depth of 0.0 Å for O and 1.0 Å for Ge", "note": "The lattice lengths are the unstrained crystal's, and the bare levels the strained film's.", "hse06_gap_eV": 3.75, "r2scan_rvv10_gap_without_spin_orbit_coupling_eV": 2.51, "spin_orbit_coupling_included": true, "bare_ionisation_energy_eV": 9.15, "bare_electron_affinity_eV": 5.4}, "fit": "3 cells of GeO₂(110) on 2 of ScPdSb(110), with [1-10] along [001], in 56.6 Å² and 168 atoms; the film is strained by +3.8% and +1.7% in the plane and −1.1% along its normal", "values": {"valence_offset_eV": -3.48, "conduction_offset_eV": -0.13, "work_of_separation_J_per_m2": 2.03, "shortest_distance_across_A": 1.97, "interface_dipole_eV": 1.67, "alignment": "between types I and II, as the two conduction edges are nearly level"}, "standard_errors": {}, "definitions": {"valence_offset_eV": "The film's valence edge less the substrate's.", "conduction_offset_eV": "The film's conduction edge less the substrate's.", "work_of_separation_J_per_m2": "The energy to part the interface into two relaxed slabs, with the film still strained.", "shortest_distance_across_A": "The shortest distance between an atom of the substrate and one of the film.", "interface_dipole_eV": "How far joining raises the film's levels against the substrate's, from where a common vacuum level puts them."}, "search": ["the learned potential PET-MAD, with D3's dispersion, relaxed 32 placings, and has a work of separation of 1.97 J/m² for this one", "ScPdSb ends, before relaxing and in one cell of its face, in ScPdSb, ScPdSb at 2.2 Å", "GeO₂ ends, before relaxing and in one cell of its face, in O, Ge₂O₂ at 1.2 Å, O at 2.4 Å"], "other_endings": [], "bonding": "shortest distance across 1.97 Å (O–Sc, the film's atom first); contacts within 1.17 times their covalent radii and 0.7 Å of both atoms' shortest: O–Sc 5.3 per nm² at 1.97–2.19 Å, Ge–Sb 1.8 per nm² at 2.79 Å", "structure": {"cell_A": [[0.0, 6.328, 0.0], [-8.949, 0.0, 0.0], [0.0, 0.0, 53.76]], "symbols": "Sc Pd Sb Sc Pd Sb Sc Pd Sb Sc Pd Sb Sc Pd Sb Sc Pd Sb Sc Pd Sb Sc Pd Sb Sc Pd Sb Sc Pd Sb Sc Pd Sb Sc Pd Sb Sc Pd Sb Sc Pd Sb Sc Pd Sb Sc Pd Sb Sc Pd Sb Sc Pd Sb Sc Pd Sb Sc Pd Sb O Ge Ge O O O O Ge Ge O O O O Ge Ge O O O O Ge Ge O O O O Ge Ge O O O O Ge Ge O O O O Ge Ge O O O O Ge Ge O O O O Ge Ge O O O O Ge Ge O O O O Ge Ge O O O O Ge Ge O O O O Ge Ge O O O O Ge Ge O O O O Ge Ge O O O O Ge Ge O O O O Ge Ge O O O O Ge Ge O O O", "substrate_atoms": 60, "positions_from_the_learned_potential_A": [[-2.23, 3.11, 7.26], [-4.47, 1.5, 7.24], [-2.23, 6.23, 6.97], [-4.47, 6.32, 9.33], [-2.24, 4.74, 9.39], [-4.47, 3.17, 9.36], [-2.24, 3.16, 11.6], [-4.47, 1.58, 11.6], [-2.24, 0.0, 11.6], [-4.47, 0.0, 13.84], [-2.24, 4.75, 13.84], [-4.47, 3.16, 13.84], [-2.24, 3.16, 16.07], [-4.47, 1.58, 16.07], [-2.24, 0.0, 16.07], [-4.47, 0.0, 18.31], [-2.24, 4.75, 18.31], [-4.47, 3.16, 18.31], [-2.24, 3.16, 20.55], [-4.47, 1.58, 20.55], [-2.24, 0.0, 20.55], [-4.48, 0.0, 22.78], [-2.24, 4.75, 22.76], [-4.48, 3.17, 22.77], [-2.22, 3.16, 24.99], [-4.48, 1.59, 24.99], [-2.21, 0.05, 24.96], [-4.47, 6.18, 27.04], [-2.2, 4.71, 27.0], [-4.41, 3.17, 27.26], [-6.71, 3.11, 7.26], [-8.94, 1.5, 7.24], [-6.7, 6.23, 6.97], [-8.95, 6.32, 9.33], [-6.71, 4.74, 9.39], [-8.95, 3.17, 9.36], [-6.71, 3.16, 11.6], [0.0, 1.58, 11.6], [-6.71, 0.0, 11.6], [-8.95, 0.0, 13.84], [-6.71, 4.75, 13.84], [0.0, 3.16, 13.84], [-6.71, 3.16, 16.07], [0.0, 1.58, 16.07], [-6.71, 0.0, 16.07], [0.0, 0.0, 18.31], [-6.71, 4.75, 18.31], [-8.95, 3.16, 18.31], [-6.71, 3.16, 20.55], [-8.95, 1.58, 20.55], [-6.71, 0.0, 20.55], [-8.94, 6.32, 22.77], [-6.72, 4.74, 22.78], [-8.95, 3.16, 22.78], [-6.72, 3.14, 25.03], [-8.95, 1.57, 25.02], [-6.73, 6.32, 25.0], [-8.84, 0.04, 27.36], [-6.71, 4.57, 27.09], [-0.07, 3.13, 27.3], [-4.23, 3.13, 46.79], [-4.23, 6.29, 45.45], [-5.72, 3.13, 45.74], [-5.72, 5.12, 45.72], [-5.72, 1.13, 45.73], [-4.22, 3.13, 44.38], [-4.22, 6.29, 43.66], [-4.22, 3.13, 42.53], [-5.71, 6.29, 42.43], [-5.71, 1.88, 42.48], [-5.71, 4.37, 42.48], [-4.22, 6.29, 41.29], [-4.22, 3.13, 40.6], [-4.22, 6.29, 39.41], [-5.71, 3.13, 39.41], [-5.71, 5.07, 39.41], [-5.71, 1.19, 39.41], [-4.22, 3.13, 38.21], [-4.22, 6.29, 37.52], [-4.22, 3.13, 36.33], [-5.71, 6.29, 36.33], [-5.71, 1.9, 36.33], [-5.71, 4.36, 36.33], [-4.22, 6.29, 35.14], [-4.22, 3.13, 34.45], [-4.23, 6.29, 33.27], [-5.69, 3.13, 33.29], [-5.71, 5.06, 33.25], [-5.71, 1.19, 33.24], [-4.23, 3.13, 31.98], [-4.24, 6.29, 31.35], [-4.22, 3.1, 30.06], [-5.77, 6.3, 30.17], [-5.82, 1.89, 30.1], [-5.81, 4.36, 30.07], [-4.27, 6.33, 28.99], [-7.21, 3.13, 46.79], [-7.21, 6.29, 45.45], [-8.7, 3.13, 45.74], [-8.7, 5.12, 45.72], [-8.7, 1.13, 45.73], [-7.21, 3.13, 44.38], [-7.21, 6.29, 43.66], [-7.21, 3.13, 42.53], [-8.7, 6.29, 42.43], [-8.7, 1.88, 42.48], [-8.7, 4.37, 42.48], [-7.21, 6.29, 41.29], [-7.21, 3.13, 40.6], [-7.21, 6.29, 39.41], [-8.7, 3.13, 39.41], [-8.7, 5.07, 39.41], [-8.7, 1.19, 39.41], [-7.21, 3.13, 38.21], [-7.21, 6.29, 37.52], [-7.21, 3.13, 36.33], [-8.7, 6.29, 36.33], [-8.7, 1.9, 36.33], [-8.7, 4.36, 36.33], [-7.21, 6.29, 35.14], [-7.21, 3.13, 34.45], [-7.2, 6.29, 33.3], [-8.71, 3.13, 33.3], [-8.7, 5.06, 33.24], [-8.7, 1.19, 33.24], [-7.19, 3.14, 32.12], [-7.19, 6.27, 31.39], [-7.22, 3.13, 30.34], [-8.69, 6.29, 30.27], [-8.65, 1.89, 30.26], [-8.66, 4.34, 30.21], [-7.34, 6.3, 28.91], [-1.25, 3.13, 46.79], [-1.24, 6.29, 45.45], [-2.74, 3.13, 45.74], [-2.73, 5.12, 45.72], [-2.74, 1.13, 45.73], [-1.24, 3.13, 44.38], [-1.24, 6.29, 43.66], [-1.24, 3.13, 42.53], [-2.73, 6.29, 42.43], [-2.73, 1.88, 42.48], [-2.73, 4.37, 42.48], [-1.24, 6.29, 41.29], [-1.24, 3.13, 40.6], [-1.24, 6.29, 39.41], [-2.73, 3.13, 39.41], [-2.73, 5.07, 39.41], [-2.73, 1.19, 39.41], [-1.24, 3.13, 38.21], [-1.24, 6.29, 37.52], [-1.24, 3.13, 36.33], [-2.73, 6.29, 36.33], [-2.73, 1.9, 36.33], [-2.73, 4.36, 36.33], [-1.24, 6.29, 35.14], [-1.24, 3.13, 34.45], [-1.25, 6.29, 33.29], [-2.74, 3.13, 33.23], [-2.74, 5.06, 33.23], [-2.74, 1.19, 33.23], [-1.25, 3.14, 32.04], [-1.25, 6.28, 31.38], [-1.21, 3.11, 30.15], [-2.72, 6.29, 30.17], [-2.68, 1.88, 30.08], [-2.69, 4.37, 30.05], [-1.17, 6.3, 28.96]], "relaxed_positions_A": [[-2.23, 3.11, 7.26], [-4.47, 1.5, 7.24], [-2.23, 6.23, 6.97], [-4.47, 6.32, 9.33], [-2.24, 4.74, 9.39], [-4.47, 3.17, 9.36], [-2.24, 3.16, 11.6], [-4.47, 1.58, 11.6], [-2.24, 0.0, 11.6], [-4.47, 0.0, 13.84], [-2.24, 4.75, 13.84], [-4.47, 3.16, 13.84], [-2.24, 3.16, 16.07], [-4.47, 1.58, 16.07], [-2.24, 0.0, 16.07], [-4.47, 0.0, 18.31], [-2.24, 4.75, 18.31], [-4.47, 3.16, 18.31], [-2.24, 3.16, 20.55], [-4.47, 1.58, 20.55], [-2.24, 0.0, 20.55], [-4.48, 0.0, 22.78], [-2.24, 4.75, 22.76], [-4.48, 3.18, 22.78], [-2.24, 3.15, 24.99], [-4.49, 1.58, 24.99], [-2.21, 0.05, 24.96], [-4.48, 6.15, 27.04], [-2.22, 4.71, 26.98], [-4.42, 3.16, 27.29], [-6.71, 3.11, 7.26], [-8.94, 1.5, 7.24], [-6.7, 6.23, 6.97], [-8.95, 6.32, 9.33], [-6.71, 4.74, 9.39], [-8.95, 3.17, 9.36], [-6.71, 3.16, 11.6], [0.0, 1.58, 11.6], [-6.71, 0.0, 11.6], [-8.95, 0.0, 13.84], [-6.71, 4.75, 13.84], [0.0, 3.16, 13.84], [-6.71, 3.16, 16.07], [0.0, 1.58, 16.07], [-6.71, 0.0, 16.07], [0.0, 0.0, 18.31], [-6.71, 4.75, 18.31], [-8.95, 3.16, 18.31], [-6.71, 3.16, 20.55], [-8.95, 1.58, 20.55], [-6.71, 0.0, 20.55], [-8.95, 6.33, 22.78], [-6.72, 4.74, 22.77], [-8.95, 3.17, 22.78], [-6.72, 3.13, 25.04], [-8.94, 1.58, 25.02], [-6.75, 6.31, 25.0], [-8.85, -0.02, 27.37], [-6.73, 4.57, 27.1], [-0.1, 3.14, 27.31], [-4.22, 3.12, 46.81], [-4.22, 6.28, 45.48], [-5.71, 3.12, 45.77], [-5.71, 5.12, 45.75], [-5.71, 1.12, 45.75], [-4.21, 3.12, 44.4], [-4.21, 6.28, 43.68], [-4.21, 3.12, 42.55], [-5.71, 6.28, 42.46], [-5.7, 1.87, 42.5], [-5.7, 4.36, 42.5], [-4.21, 6.28, 41.32], [-4.21, 3.12, 40.63], [-4.21, 6.28, 39.43], [-5.7, 3.12, 39.43], [-5.7, 5.06, 39.43], [-5.7, 1.18, 39.43], [-4.21, 3.12, 38.24], [-4.21, 6.28, 37.55], [-4.21, 3.12, 36.35], [-5.7, 6.28, 36.35], [-5.7, 1.89, 36.35], [-5.7, 4.35, 36.35], [-4.21, 6.28, 35.16], [-4.21, 3.12, 34.47], [-4.21, 6.28, 33.27], [-5.68, 3.12, 33.3], [-5.7, 5.05, 33.28], [-5.7, 1.19, 33.27], [-4.22, 3.11, 32.02], [-4.23, 6.28, 31.37], [-4.21, 3.09, 30.07], [-5.76, 6.29, 30.18], [-5.8, 1.88, 30.13], [-5.78, 4.35, 30.14], [-4.26, 6.32, 29.0], [-7.2, 3.12, 46.81], [-7.2, 6.28, 45.48], [-8.69, 3.12, 45.77], [-8.69, 5.12, 45.75], [-8.69, 1.12, 45.75], [-7.2, 3.12, 44.4], [-7.2, 6.28, 43.68], [-7.2, 3.12, 42.55], [-8.69, 6.28, 42.46], [-8.69, 1.87, 42.5], [-8.69, 4.36, 42.5], [-7.2, 6.28, 41.32], [-7.2, 3.12, 40.63], [-7.2, 6.28, 39.43], [-8.69, 3.12, 39.43], [-8.69, 5.06, 39.43], [-8.69, 1.18, 39.43], [-7.2, 3.12, 38.24], [-7.2, 6.28, 37.55], [-7.2, 3.12, 36.35], [-8.69, 6.28, 36.35], [-8.69, 1.89, 36.35], [-8.69, 4.35, 36.35], [-7.2, 6.28, 35.16], [-7.2, 3.12, 34.47], [-7.19, 6.28, 33.3], [-8.7, 3.12, 33.31], [-8.69, 5.06, 33.28], [-8.69, 1.19, 33.28], [-7.19, 3.13, 32.15], [-7.18, 6.27, 31.43], [-7.2, 3.12, 30.36], [-8.67, 6.28, 30.29], [-8.62, 1.88, 30.26], [-8.63, 4.34, 30.24], [-7.31, 6.29, 28.94], [-1.24, 3.12, 46.81], [-1.23, 6.28, 45.48], [-2.73, 3.12, 45.77], [-2.72, 5.12, 45.75], [-2.73, 1.12, 45.75], [-1.23, 3.12, 44.4], [-1.23, 6.28, 43.68], [-1.23, 3.12, 42.55], [-2.72, 6.28, 42.46], [-2.72, 1.87, 42.5], [-2.72, 4.36, 42.5], [-1.23, 6.28, 41.32], [-1.23, 3.12, 40.63], [-1.23, 6.28, 39.43], [-2.72, 3.12, 39.43], [-2.72, 5.06, 39.43], [-2.72, 1.18, 39.43], [-1.23, 3.12, 38.24], [-1.23, 6.28, 37.55], [-1.23, 3.12, 36.35], [-2.72, 6.28, 36.35], [-2.72, 1.89, 36.35], [-2.72, 4.35, 36.35], [-1.23, 6.28, 35.16], [-1.23, 3.12, 34.47], [-1.23, 6.29, 33.29], [-2.73, 3.12, 33.24], [-2.73, 5.05, 33.27], [-2.73, 1.19, 33.26], [-1.23, 3.12, 32.06], [-1.23, 6.28, 31.42], [-1.19, 3.1, 30.16], [-2.71, 6.28, 30.18], [-2.67, 1.86, 30.12], [-2.68, 4.37, 30.09], [-1.15, 6.3, 28.99]], "largest_force_eV_per_A": 0.108}, "notes_on_the_results": {"warnings": ["The slab of GeO₂ carries a field, by which its levels are put 0.23 eV lower at the interface than in its middle. The values are less sure for that."]}, "run_times": ["structure search with the learned potential PET-MAD and D3 (168 atoms): 808 s on 16 vCPUs (AMD EPYC).", "r²SCAN+rVV10 potentials and edges of a bulk crystal in our DFT code, 2 runs (3 to 6 atoms): 4 to 10 s each on 16 vCPUs (AMD EPYC, Intel Xeon).", "HSE06 band edges of a bulk crystal in our DFT code, 2 runs (3 to 6 atoms): 5 to 9 s each on 16 vCPUs (AMD EPYC).", "r²SCAN+rVV10 relaxation of a slab in our DFT code, 3 runs (60 to 168 atoms): 75 to 1,046 s each on 16 vCPUs (AMD EPYC, Intel Xeon).", "r²SCAN+rVV10 single point of a slab in our DFT code, 3 runs (60 to 168 atoms): 58 to 317 s each on 16 vCPUs (AMD EPYC, Intel Xeon)."]}